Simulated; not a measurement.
{"formula": "ZrPd4Pt3", "space_group": "Immm", "property": "plasma frequency and Fermi velocity", "method": {"name": "r²SCAN", "program": "The DFT code and BoltzTraP2 26.3.1", "known_error": "In our tests on 28 metals, its plasma frequencies missed the measured ones by 13% in the median and were mostly too high, most of all in the magnets Fe and FeSn, at 1.7 and 2.6 times the measured."}, "notes": ["BoltzTraP2 interpolated the bands from 1972 irreducible k-points. The sums over the Fermi surface are at 300 K, without spin–orbit coupling. The plasma frequency is Drude's, unscreened. All electrons are taken to have one mean free path λ, which isn't calculated. Correlations that make electrons heavier are left out."], "values": {"plasma_frequency_eV": 3.94, "rms_fermi_velocity_1e5_m_per_s": 3.7, "resistivity_times_mean_free_path_1e-16_ohm_m2": 13.8, "lowest_plasma_frequency_eV": 3.26, "highest_plasma_frequency_eV": 4.35, "resistivity_times_mean_free_path_along_best_axis_1e-16_ohm_m2": 10.8, "resistivity_times_mean_free_path_along_worst_axis_1e-16_ohm_m2": 19.7}, "structure": {"cell": {"a": 3.943, "b": 4.03, "c": 15.748}, "sites": [["Zr", "2a", 0, 0, 0], ["Pd", "4i", 0, 0, 0.2528], ["Pd", "4j", 0.5, 0, 0.1256], ["Pt", "2c", 0.5, 0.5, 0], ["Pt", "4j", 0.5, 0, 0.3762]], "relaxed_in": "r²SCAN", "starting_structure": "a guess, made by putting other elements into another crystal's structure, and relaxing or resizing it with learned potentials"}, "ground_state": {"method": "r²SCAN", "program": "dft", "energy_above_hull_meV_per_atom": 0, "magnetic_order": "none"}, "notes_on_the_results": {"notes": ["The plasma frequency is 4.35 eV along a, 4.12 along b and 3.26 along c, with a root mean square of 3.94. On their own k-mesh, these sums have 0.68 states per eV and atom at the Fermi level.", "The resistivity times λ is 10.8 × 10⁻¹⁶ Ω m² along a, 13.6 along b and 19.7 along c, with a harmonic mean of 13.8."]}, "run_times": {"this_property": ["r²SCAN single point with band energies (8 atoms, 392 k-points, bands at 110 k-points): 24 s on 4 vCPUs (AMD EPYC).", "r²SCAN single point with band energies, 7 runs (8 atoms, 392 k-points): from 12 s (bands at 278 k-points) to 24 s (bands at 986 k-points) on 16 vCPUs (AMD EPYC), summing to 1.9 min.", "BoltzTraP2, band interpolation and Boltzmann transport, 4 runs (8 atoms, 9 bands): from 6 s (110 irreducible k-points) to 30 s (1,972 irreducible k-points) on 4 vCPUs (AMD EPYC), summing to 54 s.", "Together these used 36 vCPU-minutes."]}}